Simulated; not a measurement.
{"series": "Thermal ALD from RhCp(CO)2 and H2O", "what_changes": "the film or its face", "about": "These values are gathered from the members' own records, and the series may have further members that aren't given here. A pair of members is compared in the methods that have both. The methods disagree on it if two put it in opposite orders, each by more than any stated margin, and it's otherwise too close to tell if one is within that margin. Signs are counted likewise. A percentage is null where the mean size is within the margin. Agreement between methods doesn't show that they're right.", "quantities": [{"quantity": "the lowest temperature at which the film grows, limited or not, in K", "methods_and_checks": ["Our own mean-field simulations of thermal ALD on one face of the film, every 25 °C from 50 to 650 °C, with rate constants from plane-wave DFT: rev-vdW-DF2's structures and vibrations, and each functional's single points. Doses are 10 Pa of the precursor for 2 s and 100 Pa of each co-reactant for 10 s. optB88-vdW is close kin to rev-vdW-DF2, and RPBE has no dispersion, which can give a molecule a false barrier to landing. The model has only the film's own surface and buries free carbon only where a quantity says so, so it can miss the decomposition that ends a real window. It assumes that by-products never return, so that an uphill cycle can run, that a dose of Si or B limits itself, and that just one layer of a compound film can react in a cycle, and mixes freely. It also assumes that H and a co-reactant's own species don't crowd the precursor's, though in DFT's layers they do. Many windows rest on that, so a note gives rev-vdW-DF2's value with shared crowding where it differs. Each cycle has its own list of steps, whose choice can change a carbon-bearing precursor's growth hundreds of times, and decide whether there is any. A full layer can jam, since a step's products need their whole size in it, which can give a false lack of growth. Growth can be very sensitive to those sizes: making one residue 7% smaller cut one cycle's a hundredfold, and giving fragments that differ only in H their own sizes, in place of one, moved some onsets by over 200 K, in several functionals alike. Growth counts as the film's where it's near its composition, the precursor doesn't go on depositing with its residues, and no one foreign solid stays favoured, with over one atom a nm² of its foreign elements on the face, through all the doses (in unlimited growth, the precursor's) of the last cycle, or of most of the last ones where they swing. One usually is after some dose, so a real film may be impure. Growth doesn't count as self-limited where a longer dose of the precursor, or of a co-reactant with Al or Zn, was found to raise the deposit steeply, to several layers. All four functionals put every checked deposition from a halide, a carbonyl or RuO4 too far uphill, by about half of its enthalpy's mean size, so a lack of growth, or etching, may be false even where they agree. This model missed our pass mark against published processes (70% of each outcome right, and temperatures within 50 K, better than guessing their median and 75% in order). So did an earlier version, whose cases guided its changes. It ran at its own doses, on flat faces, and is fitted to no case, but wasn't built blind to any. Growth counted, self-limited or not, at any temperature that the paper tried, unless one foreign solid stayed favoured. The figures are rev-vdW-DF2's. Its new cases are too few for a pass. Of 6 processes that grew the metal, it grew it in 3, but all of those are just old cases with one more dose. In 6 that grew an oxide or a nitride, it grew no metal, but nothing else either. For 7 precursors, its temperatures of decomposition were a mean 219 K from the published ones (42% of the absolute temperature; +162 K with its sign), or 120 K (23%; +40 K) if their carbon can become graphite, against 85 K for guessing their median. Many of the published ones are only upper bounds, and one is disputed. On the old cases, which are no test of the changes, it grew the metal in 19 of the 24 that did (RPBE in 4, and rev-vdW-DF2 in 2 if every adsorbate crowds every other), and wrongly in 3 of the 11 that didn't. It was off by 78 K (16%; +58 K) in 18 lowest reported temperatures of growth, against 47 K for guessing, and by 267 K (50%; +255 K) in 8 of decomposition, or 126 K (24%; +37 K) with graphite, against 86 K. Temperatures outside 50 to 650 °C count as those ends, and without graphite 9 of the 15 precursors didn't decompose below 650 °C. Most of the processes that grew the metal burn the ligands of Ru, Rh or Ir, and none confirms the model's growth from a chloride, or of a silicide or an aluminide. The model also missed our pass mark on published processes for Co, Cu, Ni, Pt, W and four nitrides, with no silicide or aluminide among them. They were listed beforehand, but the model was then changed after runs on closely related cycles, and a few weren't calculated. In rev-vdW-DF2 it grew the metal in 13 of 15 that did (7 if every adsorbate crowds every other, and 4 in RPBE), though two of those were only a Cu precursor's own decomposition. The count stayed at 13 until more of nitrogen's steps were added, which made it 14, but that came after these results had been seen, so the gain is no test. It grew the metal in just 2 of 12 more that had been set aside as poorer tests. It grew a conducting nitride in 2 of 10 that did, and only from 450 °C. Of 28 that gave an oxide, another nitride or nothing, it wrongly grew the conductor in 11 (4 with that crowding), and nothing in 14. With O₂ or O₃ as the only co-reactant, all 12 processes of Co, Cu, Ni and W really gave oxides, but it gave the metal in 7. It was off by a mean 122 K (23% of the absolute temperature; +89 K with its sign) in 11 lowest reported temperatures of growth, most of all on the nitrides, against 79 K for guessing their median. In 11 temperatures of decomposition, many only bounds and none on Cu or Ni, it was off by 264 K (51%; +264 K), or 135 K (26%; +84 K) with graphite, against 66 K. Those figures count as 650 °C the 2 that didn't grow below that, and the 7 that didn't decompose (1 with graphite)."], "members": [{"member": "Rh(100)", "note": "Perhaps lower in r²SCAN+rVV10. With shared crowding, none. The cycles already deposit from 523 K in RPBE (solid C), and only the favouring of that solid keeps this from counting. How much of it would form wasn't calculated. At 325 °C rev-vdW-DF2 favours solid C after RhCp(CO)2, by 0.81 eV an atom. The model keeps such atoms on top, for another dose to remove, so a real film may be less pure, or that solid. As the precursor lands, a ligand already lets go of much of its hold on the metal, so its binding includes that, and its first barriers aren't those of the whole molecule. Whether a search finds such a form is partly chance, and can make similar precursors' binding differ by over 2 eV. The precursor's carbon has no sink in the model's main runs, so any that stays shuts the face, and limits the growth by assumption. A lack of deposition by the precursor alone, or a window's upper end, is therefore no sign that it's stable. In the other limit, if its carbon can also become graphite with no barrier, which may be too easy, the precursor alone first goes on depositing at 250 °C in rev-vdW-DF2. Only bare C atoms and chains become graphite, so any other fragments can jam the face, and delay that by over 100 K. Near or below the simulated amounts of O*, DFT's layers rebuild the face or react, so their saturation is unsure, and a real face may go on reacting.", "rev-vdW-DF2": 498.0, "r²SCAN+rVV10": 323.0, "optB88-vdW": 498.0, "RPBE": 573.0}, {"member": "Rh(111)", "note": "With shared crowding, 898 K. The cycles already deposit from 673 K in rev-vdW-DF2 (solid C), 673 K in r²SCAN+rVV10 (solid C), 348 K in optB88-vdW (solid C) and 598 K in RPBE (solid C), and only the favouring of that solid keeps this from counting. How much of it would form wasn't calculated. The precursor's carbon has no sink in the model's main runs, so any that stays shuts the face, and limits the growth by assumption. A lack of deposition by the precursor alone, or a window's upper end, is therefore no sign that it's stable. In the other limit, if its carbon can also become graphite with no barrier, which may be too easy, the precursor alone first goes on depositing at 400 °C in rev-vdW-DF2. Only bare C atoms and chains become graphite, so any other fragments can jam the face, and delay that by over 100 K. At 400 to 425 °C in r²SCAN+rVV10 the cycles don't settle, but swing, and their mean is given. Such swings need the model's uniform layer, and may not be real.", "rev-vdW-DF2": 698.0, "r²SCAN+rVV10": 698.0, "optB88-vdW": 698.0, "RPBE": 923.0}, {"member": "Rh(211)", "note": "With shared crowding, none. The cycles already deposit from 523 K in RPBE (solid C), and only the favouring of that solid keeps this from counting. How much of it would form wasn't calculated. At 325 °C rev-vdW-DF2 favours solid C after RhCp(CO)2, by 0.86 eV an atom. The model keeps such atoms on top, for another dose to remove, so a real film may be less pure, or that solid. In the model all sites are alike, and each fragment and top has the best place that was found, so on this face every site can act as the step's edge, and the terraces have no paths of their own. As the precursor lands, a ligand already lets go of much of its hold on the metal, so its binding includes that, and its first barriers aren't those of the whole molecule. Whether a search finds such a form is partly chance, and can make similar precursors' binding differ by over 2 eV. The precursor's carbon has no sink in the model's main runs, so any that stays shuts the face, and limits the growth by assumption. A lack of deposition by the precursor alone, or a window's upper end, is therefore no sign that it's stable. In the other limit, if its carbon can also become graphite with no barrier, which may be too easy, the precursor alone first goes on depositing at 350 °C in rev-vdW-DF2. Only bare C atoms and chains become graphite, so any other fragments can jam the face, and delay that by over 100 K.", "rev-vdW-DF2": 498.0, "r²SCAN+rVV10": 523.0, "optB88-vdW": 498.0, "RPBE": 573.0}], "agreement": {"margin": 25.0, "all methods but RPBE": {"on_each_member's_sign": {"agree": 3, "disagree": 0}, "on_each_pair's_order": {"agree": 2, "disagree": 0, "too_close_to_tell": 1}}, "all methods": {"on_each_member's_sign": {"agree": 3, "disagree": 0}, "on_each_pair's_order": {"agree": 2, "disagree": 0, "too_close_to_tell": 1}}, "r²SCAN+rVV10 against rev-vdW-DF2": {"on_each_member's_sign": {"agree": 3, "disagree": 0}, "on_each_pair's_order": {"agree": 2, "disagree": 0, "too_close_to_tell": 1}, "mean_difference": -50.0, "mean_absolute_difference_as_percent_of_the_mean_size": 11.8, "mean_absolute_difference_in_changes_between_members_as_percent_of_their_mean_size": 100.0}, "optB88-vdW against rev-vdW-DF2": {"on_each_member's_sign": {"agree": 3, "disagree": 0}, "on_each_pair's_order": {"agree": 2, "disagree": 0, "too_close_to_tell": 1}, "mean_difference": 0.0, "mean_absolute_difference_as_percent_of_the_mean_size": 0.0, "mean_absolute_difference_in_changes_between_members_as_percent_of_their_mean_size": 0.0}, "RPBE against rev-vdW-DF2": {"on_each_member's_sign": {"agree": 3, "disagree": 0}, "on_each_pair's_order": {"agree": 2, "disagree": 0, "too_close_to_tell": 1}, "mean_difference": 125.0, "mean_absolute_difference_as_percent_of_the_mean_size": 22.1, "mean_absolute_difference_in_changes_between_members_as_percent_of_their_mean_size": 75.0}}}, {"quantity": "the lowest temperature at which one dose of the precursor by itself leaves a C atom a nm² in broken ligands, in K", "methods_and_checks": ["Our own mean-field simulations of thermal ALD on one face of the film, every 25 °C from 50 to 650 °C, with rate constants from plane-wave DFT: rev-vdW-DF2's structures and vibrations, and each functional's single points. Doses are 10 Pa of the precursor for 2 s and 100 Pa of each co-reactant for 10 s. optB88-vdW is close kin to rev-vdW-DF2, and RPBE has no dispersion, which can give a molecule a false barrier to landing. The model has only the film's own surface and buries free carbon only where a quantity says so, so it can miss the decomposition that ends a real window. It assumes that by-products never return, so that an uphill cycle can run, that a dose of Si or B limits itself, and that just one layer of a compound film can react in a cycle, and mixes freely. It also assumes that H and a co-reactant's own species don't crowd the precursor's, though in DFT's layers they do. Many windows rest on that, so a note gives rev-vdW-DF2's value with shared crowding where it differs. Each cycle has its own list of steps, whose choice can change a carbon-bearing precursor's growth hundreds of times, and decide whether there is any. A full layer can jam, since a step's products need their whole size in it, which can give a false lack of growth. Growth can be very sensitive to those sizes: making one residue 7% smaller cut one cycle's a hundredfold, and giving fragments that differ only in H their own sizes, in place of one, moved some onsets by over 200 K, in several functionals alike. Growth counts as the film's where it's near its composition, the precursor doesn't go on depositing with its residues, and no one foreign solid stays favoured, with over one atom a nm² of its foreign elements on the face, through all the doses (in unlimited growth, the precursor's) of the last cycle, or of most of the last ones where they swing. One usually is after some dose, so a real film may be impure. Growth doesn't count as self-limited where a longer dose of the precursor, or of a co-reactant with Al or Zn, was found to raise the deposit steeply, to several layers. All four functionals put every checked deposition from a halide, a carbonyl or RuO4 too far uphill, by about half of its enthalpy's mean size, so a lack of growth, or etching, may be false even where they agree. This model missed our pass mark against published processes (70% of each outcome right, and temperatures within 50 K, better than guessing their median and 75% in order). So did an earlier version, whose cases guided its changes. It ran at its own doses, on flat faces, and is fitted to no case, but wasn't built blind to any. Growth counted, self-limited or not, at any temperature that the paper tried, unless one foreign solid stayed favoured. The figures are rev-vdW-DF2's. Its new cases are too few for a pass. Of 6 processes that grew the metal, it grew it in 3, but all of those are just old cases with one more dose. In 6 that grew an oxide or a nitride, it grew no metal, but nothing else either. For 7 precursors, its temperatures of decomposition were a mean 219 K from the published ones (42% of the absolute temperature; +162 K with its sign), or 120 K (23%; +40 K) if their carbon can become graphite, against 85 K for guessing their median. Many of the published ones are only upper bounds, and one is disputed. On the old cases, which are no test of the changes, it grew the metal in 19 of the 24 that did (RPBE in 4, and rev-vdW-DF2 in 2 if every adsorbate crowds every other), and wrongly in 3 of the 11 that didn't. It was off by 78 K (16%; +58 K) in 18 lowest reported temperatures of growth, against 47 K for guessing, and by 267 K (50%; +255 K) in 8 of decomposition, or 126 K (24%; +37 K) with graphite, against 86 K. Temperatures outside 50 to 650 °C count as those ends, and without graphite 9 of the 15 precursors didn't decompose below 650 °C. Most of the processes that grew the metal burn the ligands of Ru, Rh or Ir, and none confirms the model's growth from a chloride, or of a silicide or an aluminide. The model also missed our pass mark on published processes for Co, Cu, Ni, Pt, W and four nitrides, with no silicide or aluminide among them. They were listed beforehand, but the model was then changed after runs on closely related cycles, and a few weren't calculated. In rev-vdW-DF2 it grew the metal in 13 of 15 that did (7 if every adsorbate crowds every other, and 4 in RPBE), though two of those were only a Cu precursor's own decomposition. The count stayed at 13 until more of nitrogen's steps were added, which made it 14, but that came after these results had been seen, so the gain is no test. It grew the metal in just 2 of 12 more that had been set aside as poorer tests. It grew a conducting nitride in 2 of 10 that did, and only from 450 °C. Of 28 that gave an oxide, another nitride or nothing, it wrongly grew the conductor in 11 (4 with that crowding), and nothing in 14. With O₂ or O₃ as the only co-reactant, all 12 processes of Co, Cu, Ni and W really gave oxides, but it gave the metal in 7. It was off by a mean 122 K (23% of the absolute temperature; +89 K with its sign) in 11 lowest reported temperatures of growth, most of all on the nitrides, against 79 K for guessing their median. In 11 temperatures of decomposition, many only bounds and none on Cu or Ni, it was off by 264 K (51%; +264 K), or 135 K (26%; +84 K) with graphite, against 66 K. Those figures count as 650 °C the 2 that didn't grow below that, and the 7 that didn't decompose (1 with graphite)."], "members": [{"member": "Rh(100)", "note": "Perhaps lower in rev-vdW-DF2 and RPBE. As the precursor lands, a ligand already lets go of much of its hold on the metal, so its binding includes that, and its first barriers aren't those of the whole molecule. Whether a search finds such a form is partly chance, and can make similar precursors' binding differ by over 2 eV. The precursor's carbon has no sink in the model's main runs, so any that stays shuts the face, and limits the growth by assumption. A lack of deposition by the precursor alone, or a window's upper end, is therefore no sign that it's stable. In the other limit, if its carbon can also become graphite with no barrier, which may be too easy, the precursor alone first goes on depositing at 250 °C in rev-vdW-DF2. Only bare C atoms and chains become graphite, so any other fragments can jam the face, and delay that by over 100 K. Near or below the simulated amounts of O*, DFT's layers rebuild the face or react, so their saturation is unsure, and a real face may go on reacting.", "rev-vdW-DF2": 323.0, "r²SCAN+rVV10": 348.0, "optB88-vdW": 348.0, "RPBE": 323.0}, {"member": "Rh(111)", "note": "With shared crowding, 373 K. The precursor's carbon has no sink in the model's main runs, so any that stays shuts the face, and limits the growth by assumption. A lack of deposition by the precursor alone, or a window's upper end, is therefore no sign that it's stable. In the other limit, if its carbon can also become graphite with no barrier, which may be too easy, the precursor alone first goes on depositing at 400 °C in rev-vdW-DF2. Only bare C atoms and chains become graphite, so any other fragments can jam the face, and delay that by over 100 K.", "rev-vdW-DF2": 348.0, "r²SCAN+rVV10": 348.0, "optB88-vdW": 373.0, "RPBE": 373.0}, {"member": "Rh(211)", "note": "Perhaps lower in rev-vdW-DF2, r²SCAN+rVV10 and optB88-vdW. In the model all sites are alike, and each fragment and top has the best place that was found, so on this face every site can act as the step's edge, and the terraces have no paths of their own. As the precursor lands, a ligand already lets go of much of its hold on the metal, so its binding includes that, and its first barriers aren't those of the whole molecule. Whether a search finds such a form is partly chance, and can make similar precursors' binding differ by over 2 eV. The precursor's carbon has no sink in the model's main runs, so any that stays shuts the face, and limits the growth by assumption. A lack of deposition by the precursor alone, or a window's upper end, is therefore no sign that it's stable. In the other limit, if its carbon can also become graphite with no barrier, which may be too easy, the precursor alone first goes on depositing at 350 °C in rev-vdW-DF2. Only bare C atoms and chains become graphite, so any other fragments can jam the face, and delay that by over 100 K.", "rev-vdW-DF2": 323.0, "r²SCAN+rVV10": 323.0, "optB88-vdW": 323.0, "RPBE": 373.0}], "agreement": {"margin": 25.0, "all methods but RPBE": {"on_each_member's_sign": {"agree": 3, "disagree": 0}, "on_each_pair's_order": {"agree": 0, "disagree": 0, "too_close_to_tell": 3}}, "all methods": {"on_each_member's_sign": {"agree": 3, "disagree": 0}, "on_each_pair's_order": {"agree": 0, "disagree": 0, "too_close_to_tell": 3}}, "r²SCAN+rVV10 against rev-vdW-DF2": {"on_each_member's_sign": {"agree": 3, "disagree": 0}, "on_each_pair's_order": {"agree": 0, "disagree": 0, "too_close_to_tell": 3}, "mean_difference": 8.33, "mean_absolute_difference_as_percent_of_the_mean_size": 2.5, "mean_absolute_difference_in_changes_between_members_as_percent_of_their_mean_size": null}, "optB88-vdW against rev-vdW-DF2": {"on_each_member's_sign": {"agree": 3, "disagree": 0}, "on_each_pair's_order": {"agree": 0, "disagree": 0, "too_close_to_tell": 3}, "mean_difference": 16.7, "mean_absolute_difference_as_percent_of_the_mean_size": 5.0, "mean_absolute_difference_in_changes_between_members_as_percent_of_their_mean_size": null}, "RPBE against rev-vdW-DF2": {"on_each_member's_sign": {"agree": 3, "disagree": 0}, "on_each_pair's_order": {"agree": 0, "disagree": 0, "too_close_to_tell": 3}, "mean_difference": 25.0, "mean_absolute_difference_as_percent_of_the_mean_size": 7.5, "mean_absolute_difference_in_changes_between_members_as_percent_of_their_mean_size": null}}}, {"quantity": "the lowest temperature at which the precursor by itself goes on depositing if its carbon can also become graphite with no barrier, in K", "methods_and_checks": ["Our own mean-field simulations of thermal ALD on one face of the film, every 25 °C from 50 to 650 °C, with rate constants from plane-wave DFT: rev-vdW-DF2's structures and vibrations, and each functional's single points. Doses are 10 Pa of the precursor for 2 s and 100 Pa of each co-reactant for 10 s. optB88-vdW is close kin to rev-vdW-DF2, and RPBE has no dispersion, which can give a molecule a false barrier to landing. The model has only the film's own surface and buries free carbon only where a quantity says so, so it can miss the decomposition that ends a real window. It assumes that by-products never return, so that an uphill cycle can run, that a dose of Si or B limits itself, and that just one layer of a compound film can react in a cycle, and mixes freely. It also assumes that H and a co-reactant's own species don't crowd the precursor's, though in DFT's layers they do. Many windows rest on that, so a note gives rev-vdW-DF2's value with shared crowding where it differs. Each cycle has its own list of steps, whose choice can change a carbon-bearing precursor's growth hundreds of times, and decide whether there is any. A full layer can jam, since a step's products need their whole size in it, which can give a false lack of growth. Growth can be very sensitive to those sizes: making one residue 7% smaller cut one cycle's a hundredfold, and giving fragments that differ only in H their own sizes, in place of one, moved some onsets by over 200 K, in several functionals alike. Growth counts as the film's where it's near its composition, the precursor doesn't go on depositing with its residues, and no one foreign solid stays favoured, with over one atom a nm² of its foreign elements on the face, through all the doses (in unlimited growth, the precursor's) of the last cycle, or of most of the last ones where they swing. One usually is after some dose, so a real film may be impure. Growth doesn't count as self-limited where a longer dose of the precursor, or of a co-reactant with Al or Zn, was found to raise the deposit steeply, to several layers. All four functionals put every checked deposition from a halide, a carbonyl or RuO4 too far uphill, by about half of its enthalpy's mean size, so a lack of growth, or etching, may be false even where they agree. This model missed our pass mark against published processes (70% of each outcome right, and temperatures within 50 K, better than guessing their median and 75% in order). So did an earlier version, whose cases guided its changes. It ran at its own doses, on flat faces, and is fitted to no case, but wasn't built blind to any. Growth counted, self-limited or not, at any temperature that the paper tried, unless one foreign solid stayed favoured. The figures are rev-vdW-DF2's. Its new cases are too few for a pass. Of 6 processes that grew the metal, it grew it in 3, but all of those are just old cases with one more dose. In 6 that grew an oxide or a nitride, it grew no metal, but nothing else either. For 7 precursors, its temperatures of decomposition were a mean 219 K from the published ones (42% of the absolute temperature; +162 K with its sign), or 120 K (23%; +40 K) if their carbon can become graphite, against 85 K for guessing their median. Many of the published ones are only upper bounds, and one is disputed. On the old cases, which are no test of the changes, it grew the metal in 19 of the 24 that did (RPBE in 4, and rev-vdW-DF2 in 2 if every adsorbate crowds every other), and wrongly in 3 of the 11 that didn't. It was off by 78 K (16%; +58 K) in 18 lowest reported temperatures of growth, against 47 K for guessing, and by 267 K (50%; +255 K) in 8 of decomposition, or 126 K (24%; +37 K) with graphite, against 86 K. Temperatures outside 50 to 650 °C count as those ends, and without graphite 9 of the 15 precursors didn't decompose below 650 °C. Most of the processes that grew the metal burn the ligands of Ru, Rh or Ir, and none confirms the model's growth from a chloride, or of a silicide or an aluminide. The model also missed our pass mark on published processes for Co, Cu, Ni, Pt, W and four nitrides, with no silicide or aluminide among them. They were listed beforehand, but the model was then changed after runs on closely related cycles, and a few weren't calculated. In rev-vdW-DF2 it grew the metal in 13 of 15 that did (7 if every adsorbate crowds every other, and 4 in RPBE), though two of those were only a Cu precursor's own decomposition. The count stayed at 13 until more of nitrogen's steps were added, which made it 14, but that came after these results had been seen, so the gain is no test. It grew the metal in just 2 of 12 more that had been set aside as poorer tests. It grew a conducting nitride in 2 of 10 that did, and only from 450 °C. Of 28 that gave an oxide, another nitride or nothing, it wrongly grew the conductor in 11 (4 with that crowding), and nothing in 14. With O₂ or O₃ as the only co-reactant, all 12 processes of Co, Cu, Ni and W really gave oxides, but it gave the metal in 7. It was off by a mean 122 K (23% of the absolute temperature; +89 K with its sign) in 11 lowest reported temperatures of growth, most of all on the nitrides, against 79 K for guessing their median. In 11 temperatures of decomposition, many only bounds and none on Cu or Ni, it was off by 264 K (51%; +264 K), or 135 K (26%; +84 K) with graphite, against 66 K. Those figures count as 650 °C the 2 that didn't grow below that, and the 7 that didn't decompose (1 with graphite)."], "members": [{"member": "Rh(100)", "note": "As the precursor lands, a ligand already lets go of much of its hold on the metal, so its binding includes that, and its first barriers aren't those of the whole molecule. Whether a search finds such a form is partly chance, and can make similar precursors' binding differ by over 2 eV. The precursor's carbon has no sink in the model's main runs, so any that stays shuts the face, and limits the growth by assumption. A lack of deposition by the precursor alone, or a window's upper end, is therefore no sign that it's stable. In the other limit, if its carbon can also become graphite with no barrier, which may be too easy, the precursor alone first goes on depositing at 250 °C in rev-vdW-DF2. Only bare C atoms and chains become graphite, so any other fragments can jam the face, and delay that by over 100 K. Near or below the simulated amounts of O*, DFT's layers rebuild the face or react, so their saturation is unsure, and a real face may go on reacting.", "rev-vdW-DF2": 523.0, "r²SCAN+rVV10": 548.0, "optB88-vdW": 498.0, "RPBE": 498.0}, {"member": "Rh(111)", "note": "The precursor's carbon has no sink in the model's main runs, so any that stays shuts the face, and limits the growth by assumption. A lack of deposition by the precursor alone, or a window's upper end, is therefore no sign that it's stable. In the other limit, if its carbon can also become graphite with no barrier, which may be too easy, the precursor alone first goes on depositing at 400 °C in rev-vdW-DF2. Only bare C atoms and chains become graphite, so any other fragments can jam the face, and delay that by over 100 K.", "rev-vdW-DF2": 673.0, "r²SCAN+rVV10": 673.0, "optB88-vdW": 673.0, "RPBE": 598.0}, {"member": "Rh(211)", "note": "With shared crowding, 498 K. In the model all sites are alike, and each fragment and top has the best place that was found, so on this face every site can act as the step's edge, and the terraces have no paths of their own. As the precursor lands, a ligand already lets go of much of its hold on the metal, so its binding includes that, and its first barriers aren't those of the whole molecule. Whether a search finds such a form is partly chance, and can make similar precursors' binding differ by over 2 eV. The precursor's carbon has no sink in the model's main runs, so any that stays shuts the face, and limits the growth by assumption. A lack of deposition by the precursor alone, or a window's upper end, is therefore no sign that it's stable. In the other limit, if its carbon can also become graphite with no barrier, which may be too easy, the precursor alone first goes on depositing at 350 °C in rev-vdW-DF2. Only bare C atoms and chains become graphite, so any other fragments can jam the face, and delay that by over 100 K.", "rev-vdW-DF2": 623.0, "r²SCAN+rVV10": 673.0, "optB88-vdW": 623.0, "RPBE": 573.0}], "agreement": {"margin": 25.0, "all methods but RPBE": {"on_each_member's_sign": {"agree": 3, "disagree": 0}, "on_each_pair's_order": {"agree": 2, "disagree": 0, "too_close_to_tell": 1}}, "all methods": {"on_each_member's_sign": {"agree": 3, "disagree": 0}, "on_each_pair's_order": {"agree": 2, "disagree": 0, "too_close_to_tell": 1}}, "r²SCAN+rVV10 against rev-vdW-DF2": {"on_each_member's_sign": {"agree": 3, "disagree": 0}, "on_each_pair's_order": {"agree": 2, "disagree": 0, "too_close_to_tell": 1}, "mean_difference": 25.0, "mean_absolute_difference_as_percent_of_the_mean_size": 4.1, "mean_absolute_difference_in_changes_between_members_as_percent_of_their_mean_size": 33.3}, "optB88-vdW against rev-vdW-DF2": {"on_each_member's_sign": {"agree": 3, "disagree": 0}, "on_each_pair's_order": {"agree": 3, "disagree": 0}, "mean_difference": -8.33, "mean_absolute_difference_as_percent_of_the_mean_size": 1.4, "mean_absolute_difference_in_changes_between_members_as_percent_of_their_mean_size": 16.7}, "RPBE against rev-vdW-DF2": {"on_each_member's_sign": {"agree": 3, "disagree": 0}, "on_each_pair's_order": {"agree": 2, "disagree": 0, "too_close_to_tell": 1}, "mean_difference": -50.0, "mean_absolute_difference_as_percent_of_the_mean_size": 8.2, "mean_absolute_difference_in_changes_between_members_as_percent_of_their_mean_size": 33.3}}}, {"quantity": "the width of the film's window of self-limited growth up to 400 °C, in K (25 for each temperature in it)", "methods_and_checks": ["Our own mean-field simulations of thermal ALD on one face of the film, every 25 °C from 50 to 650 °C, with rate constants from plane-wave DFT: rev-vdW-DF2's structures and vibrations, and each functional's single points. Doses are 10 Pa of the precursor for 2 s and 100 Pa of each co-reactant for 10 s. optB88-vdW is close kin to rev-vdW-DF2, and RPBE has no dispersion, which can give a molecule a false barrier to landing. The model has only the film's own surface and buries free carbon only where a quantity says so, so it can miss the decomposition that ends a real window. It assumes that by-products never return, so that an uphill cycle can run, that a dose of Si or B limits itself, and that just one layer of a compound film can react in a cycle, and mixes freely. It also assumes that H and a co-reactant's own species don't crowd the precursor's, though in DFT's layers they do. Many windows rest on that, so a note gives rev-vdW-DF2's value with shared crowding where it differs. Each cycle has its own list of steps, whose choice can change a carbon-bearing precursor's growth hundreds of times, and decide whether there is any. A full layer can jam, since a step's products need their whole size in it, which can give a false lack of growth. Growth can be very sensitive to those sizes: making one residue 7% smaller cut one cycle's a hundredfold, and giving fragments that differ only in H their own sizes, in place of one, moved some onsets by over 200 K, in several functionals alike. Growth counts as the film's where it's near its composition, the precursor doesn't go on depositing with its residues, and no one foreign solid stays favoured, with over one atom a nm² of its foreign elements on the face, through all the doses (in unlimited growth, the precursor's) of the last cycle, or of most of the last ones where they swing. One usually is after some dose, so a real film may be impure. Growth doesn't count as self-limited where a longer dose of the precursor, or of a co-reactant with Al or Zn, was found to raise the deposit steeply, to several layers. All four functionals put every checked deposition from a halide, a carbonyl or RuO4 too far uphill, by about half of its enthalpy's mean size, so a lack of growth, or etching, may be false even where they agree. This model missed our pass mark against published processes (70% of each outcome right, and temperatures within 50 K, better than guessing their median and 75% in order). So did an earlier version, whose cases guided its changes. It ran at its own doses, on flat faces, and is fitted to no case, but wasn't built blind to any. Growth counted, self-limited or not, at any temperature that the paper tried, unless one foreign solid stayed favoured. The figures are rev-vdW-DF2's. Its new cases are too few for a pass. Of 6 processes that grew the metal, it grew it in 3, but all of those are just old cases with one more dose. In 6 that grew an oxide or a nitride, it grew no metal, but nothing else either. For 7 precursors, its temperatures of decomposition were a mean 219 K from the published ones (42% of the absolute temperature; +162 K with its sign), or 120 K (23%; +40 K) if their carbon can become graphite, against 85 K for guessing their median. Many of the published ones are only upper bounds, and one is disputed. On the old cases, which are no test of the changes, it grew the metal in 19 of the 24 that did (RPBE in 4, and rev-vdW-DF2 in 2 if every adsorbate crowds every other), and wrongly in 3 of the 11 that didn't. It was off by 78 K (16%; +58 K) in 18 lowest reported temperatures of growth, against 47 K for guessing, and by 267 K (50%; +255 K) in 8 of decomposition, or 126 K (24%; +37 K) with graphite, against 86 K. Temperatures outside 50 to 650 °C count as those ends, and without graphite 9 of the 15 precursors didn't decompose below 650 °C. Most of the processes that grew the metal burn the ligands of Ru, Rh or Ir, and none confirms the model's growth from a chloride, or of a silicide or an aluminide. The model also missed our pass mark on published processes for Co, Cu, Ni, Pt, W and four nitrides, with no silicide or aluminide among them. They were listed beforehand, but the model was then changed after runs on closely related cycles, and a few weren't calculated. In rev-vdW-DF2 it grew the metal in 13 of 15 that did (7 if every adsorbate crowds every other, and 4 in RPBE), though two of those were only a Cu precursor's own decomposition. The count stayed at 13 until more of nitrogen's steps were added, which made it 14, but that came after these results had been seen, so the gain is no test. It grew the metal in just 2 of 12 more that had been set aside as poorer tests. It grew a conducting nitride in 2 of 10 that did, and only from 450 °C. Of 28 that gave an oxide, another nitride or nothing, it wrongly grew the conductor in 11 (4 with that crowding), and nothing in 14. With O₂ or O₃ as the only co-reactant, all 12 processes of Co, Cu, Ni and W really gave oxides, but it gave the metal in 7. It was off by a mean 122 K (23% of the absolute temperature; +89 K with its sign) in 11 lowest reported temperatures of growth, most of all on the nitrides, against 79 K for guessing their median. In 11 temperatures of decomposition, many only bounds and none on Cu or Ni, it was off by 264 K (51%; +264 K), or 135 K (26%; +84 K) with graphite, against 66 K. Those figures count as 650 °C the 2 that didn't grow below that, and the 7 that didn't decompose (1 with graphite)."], "members": [{"member": "Rh(100)", "note": "With shared crowding, 0 K. The precursor's own deposition leaves 25 K of rev-vdW-DF2's window if its carbon can also become graphite with no barrier. At 325 °C rev-vdW-DF2 favours solid C after RhCp(CO)2, by 0.81 eV an atom. The model keeps such atoms on top, for another dose to remove, so a real film may be less pure, or that solid. As the precursor lands, a ligand already lets go of much of its hold on the metal, so its binding includes that, and its first barriers aren't those of the whole molecule. Whether a search finds such a form is partly chance, and can make similar precursors' binding differ by over 2 eV. The precursor's carbon has no sink in the model's main runs, so any that stays shuts the face, and limits the growth by assumption. A lack of deposition by the precursor alone, or a window's upper end, is therefore no sign that it's stable. In the other limit, if its carbon can also become graphite with no barrier, which may be too easy, the precursor alone first goes on depositing at 250 °C in rev-vdW-DF2. Only bare C atoms and chains become graphite, so any other fragments can jam the face, and delay that by over 100 K. Near or below the simulated amounts of O*, DFT's layers rebuild the face or react, so their saturation is unsure, and a real face may go on reacting.", "rev-vdW-DF2": 200.0, "r²SCAN+rVV10": 200.0, "optB88-vdW": 200.0, "RPBE": 125.0}, {"member": "Rh(111)", "note": "The precursor's carbon has no sink in the model's main runs, so any that stays shuts the face, and limits the growth by assumption. A lack of deposition by the precursor alone, or a window's upper end, is therefore no sign that it's stable. In the other limit, if its carbon can also become graphite with no barrier, which may be too easy, the precursor alone first goes on depositing at 400 °C in rev-vdW-DF2. Only bare C atoms and chains become graphite, so any other fragments can jam the face, and delay that by over 100 K. At 400 to 425 °C in r²SCAN+rVV10 the cycles don't settle, but swing, and their mean is given. Such swings need the model's uniform layer, and may not be real.", "rev-vdW-DF2": 0.0, "r²SCAN+rVV10": 0.0, "optB88-vdW": 0.0, "RPBE": 0.0}, {"member": "Rh(211)", "note": "With shared crowding, 0 K. The precursor's own deposition leaves 125 K of rev-vdW-DF2's window if its carbon can also become graphite with no barrier. At 325 °C rev-vdW-DF2 favours solid C after RhCp(CO)2, by 0.86 eV an atom. The model keeps such atoms on top, for another dose to remove, so a real film may be less pure, or that solid. In the model all sites are alike, and each fragment and top has the best place that was found, so on this face every site can act as the step's edge, and the terraces have no paths of their own. As the precursor lands, a ligand already lets go of much of its hold on the metal, so its binding includes that, and its first barriers aren't those of the whole molecule. Whether a search finds such a form is partly chance, and can make similar precursors' binding differ by over 2 eV. The precursor's carbon has no sink in the model's main runs, so any that stays shuts the face, and limits the growth by assumption. A lack of deposition by the precursor alone, or a window's upper end, is therefore no sign that it's stable. In the other limit, if its carbon can also become graphite with no barrier, which may be too easy, the precursor alone first goes on depositing at 350 °C in rev-vdW-DF2. Only bare C atoms and chains become graphite, so any other fragments can jam the face, and delay that by over 100 K.", "rev-vdW-DF2": 200.0, "r²SCAN+rVV10": 175.0, "optB88-vdW": 200.0, "RPBE": 125.0}], "agreement": {"margin": 25.0, "all methods but RPBE": {"on_each_member's_sign": {"agree": 2, "disagree": 0, "too_close_to_tell": 1}, "on_each_pair's_order": {"agree": 2, "disagree": 0, "too_close_to_tell": 1}}, "all methods": {"on_each_member's_sign": {"agree": 2, "disagree": 0, "too_close_to_tell": 1}, "on_each_pair's_order": {"agree": 2, "disagree": 0, "too_close_to_tell": 1}}, "r²SCAN+rVV10 against rev-vdW-DF2": {"on_each_member's_sign": {"agree": 2, "disagree": 0, "too_close_to_tell": 1}, "on_each_pair's_order": {"agree": 2, "disagree": 0, "too_close_to_tell": 1}, "mean_difference": -8.33, "mean_absolute_difference_as_percent_of_the_mean_size": 6.2, "mean_absolute_difference_in_changes_between_members_as_percent_of_their_mean_size": 12.5}, "optB88-vdW against rev-vdW-DF2": {"on_each_member's_sign": {"agree": 2, "disagree": 0, "too_close_to_tell": 1}, "on_each_pair's_order": {"agree": 2, "disagree": 0, "too_close_to_tell": 1}, "mean_difference": 0.0, "mean_absolute_difference_as_percent_of_the_mean_size": 0.0, "mean_absolute_difference_in_changes_between_members_as_percent_of_their_mean_size": 0.0}, "RPBE against rev-vdW-DF2": {"on_each_member's_sign": {"agree": 2, "disagree": 0, "too_close_to_tell": 1}, "on_each_pair's_order": {"agree": 2, "disagree": 0, "too_close_to_tell": 1}, "mean_difference": -50.0, "mean_absolute_difference_as_percent_of_the_mean_size": 37.5, "mean_absolute_difference_in_changes_between_members_as_percent_of_their_mean_size": 37.5}}}]}